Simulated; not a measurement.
{"property": "how strain changes a point defect's energies", "host": "wurtzite GaN", "formula": "GaN", "defect": "Cd on a site of Ga paired with Zn on a site of Ga", "symbol": "Cd_Ga–Zn_Ga", "method": "Plane-wave PAW DFT, in a supercell of 300 sites with one k-point at Γ, Gaussian smearing of 0.01 eV and no symmetry, at 0 K and without vibrations, dispersion or spin–orbit coupling. Each charge starts from its own lowest site, structure and spin, which a search of many sites, rebonded shapes and random moves had found in r²SCAN and HSE06, without strain and with an older build. HSE06 relaxed the atoms to 0.005 eV/Å without strain, and to 0.01 at each strain of the series. DD-r²SCAN and r²SCAN each moved the atoms again, without strain. Each method has its own lattice and elastic constants, and its cutoff's middle is 510 eV in HSE06, 570 eV in DD-r²SCAN and 570 eV in r²SCAN. DD-r²SCAN is a dielectric-dependent global hybrid on r²SCAN, whose 18.4% of exact exchange is the inverse of r²SCAN's optical permittivity. G₀W₀ gives only the slope of the host's gap, on r²SCAN's orbitals and lattice and among 6×6×2 k-points, and warned that its gap or screening isn't converged. Each relaxed cell was searched for lower electronic states, with an open shell's net spin held. A strained one starts from the unstrained structure and magnetic order, so another form may come lower under strain. Dipoles come from the stress less the perfect supercell's, averaged over the defect's own symmetry. Charged formation energies have Kumagai and Oba's correction, with r²SCAN's static permittivity and its slope in the strain. Their dipoles take the band edge's own slope, in place of the program's estimated offset.", "known_error": "Against measurements, and as a share of their mean size, HSE06 missed the volumes of 12 dopants in Si, Ge, GaAs and diamond by 20% on average, the pressure shifts of 16 levels in Si, Ge, GaAs and InP by 19%, and the traceless dipoles of 6 defects in Si and diamond by 26%, with every clear sign right. Most of those levels' shifts are largely the band's own. No other host was checked, and so no oxide or nitride.", "definitions": "Strain and stress are positive in tension. The conventional cell's a lies along x and its b in the plane of x and y, and tensors are listed as xx, yy, zz, yz, xz and xy. The elastic dipole is minus the formation energy's slope in the strain, with the atoms' chemical potentials fixed. The relaxation volume is that energy's slope in the pressure, where 1 Å³ is 6.24 meV/GPa. It's the crystal's change of volume at a fixed number of sites. An atom's listed neighbours are only its nearest, and may leave out bonds that are over about a tenth longer. A charged defect's values depend on where its electrons go, and have the Fermi level tied to the valence band's top unless they name the conduction band. Where a strain splits either edge, dipoles and slopes take its mean, while the series takes the highest valence state and the lowest conduction one. Under biaxial strain the crystal is a film on the named plane with a free face, and under uniaxial stress a bar along the named direction with free sides, both by linear elasticity. Slopes are for the printed orientation under each equivalent plane or direction. The series takes at each sign the one that lowers the energy most, as if the defect could turn. Each charge is oriented and turned by itself, so the difference of two charges' printed slopes needn't be a level's. The values hold only for the printed form and its copies under the host's symmetry. Any form on an unlike site or along an unlike bond (basal instead of along c, or the reverse) wasn't strained, though it can lie close in energy and have slopes of the other sign.", "notes": ["At the charge -2: In the search this pair lay above its separated parts at every Fermi level, so it isn't bound, and would last only while they can't move.", "In HSE06 a first series tipped the charge 0 into a form that is 0.05 eV lower even without strain, and all its values are for that form."], "host_crystal": {"space_group": "P6_3mc", "a_b_c_Å": {"HSE06": [3.185, 3.185, 5.178], "DD-r²SCAN": [3.171, 3.171, 5.157], "r²SCAN": [3.184, 3.184, 5.184]}, "volume_per_atom_Å3": {"HSE06": 11.37, "DD-r²SCAN": 11.23, "r²SCAN": 11.38}, "bulk_modulus_GPa": {"HSE06": 199, "DD-r²SCAN": 209, "r²SCAN": 196}, "elastic_constants_in_HSE06_GPa": {"C11": 368, "C12": 134, "C13": 96, "C33": 402, "C44": 101, "C66": 117}, "band_gap_eV": {"HSE06": 3.22, "DD-r²SCAN": 3.81, "r²SCAN": 2.37}, "gap_under_pressure_meV_per_GPa": {"HSE06": 38.6, "DD-r²SCAN": 37.6, "r²SCAN": 35.7, "G₀W₀": 46.2}, "dipole_to_add_per_unit_charge_for_the_conduction_band_in_HSE06_eV": [5.9, 5.9, 11.2, 0.0, 0.0, 0.0]}, "states": [{"charge": 0, "net_spin_μB": 2, "structure_in_HSE06": {"point_group_within_0.04_Å": "1", "in_words": "One Cd has 4 N at 2.12 to 2.21 Å, and lies on a site of Ga, which in the perfect crystal has 4 neighbours at a mean 1.95 Å. One Zn has 4 N at 2.00 to 2.02 Å, and lies on a site of Ga, which in the perfect crystal has 4 neighbours at a mean 1.95 Å. The largest moments, in μB, are 0.50 on N, 0.40 on N, 0.20 on N and 0.13 on N.", "nearest_atoms_Å": ["Cd 1.60 -0.02 0.00", "Zn -1.60 0.02 0.00", "N -1.56 1.90 -0.71", "N -1.56 -0.01 2.00", "N -0.12 -1.07 -0.80", "N -3.20 -0.98 -0.71", "N 1.62 -0.01 2.13", "N 3.36 -1.02 -0.76", "N 1.62 2.05 -0.77"]}, "Bader_charges_and_volumes_in_HSE06": "Cd +1.05 e and 15.2 Å³; Zn +1.13 e and 10.3 Å³; the perfect host's Ga +1.69 e and 9.1 Å³; the perfect host's N -1.69 e and 13.7 Å³", "elastic_dipole_eV": {"HSE06": [9.1, 11.4, 17.1, 0.6, -0.2, 0.6], "DD-r²SCAN": [9.6, 12.2, 17.7, 0.9, -0.2, 0.6], "r²SCAN": [8.3, 9.6, 15.8, 0.1, -0.2, 0.2]}, "relaxation_volume_Å3": {"HSE06": 10.1, "DD-r²SCAN": 10.1, "r²SCAN": 9.2}, "slopes_of_the_formation_energy": {"meV_per_%_of_biaxial_strain": {"(0 0 1)": {"HSE06": -122, "DD-r²SCAN": -132, "r²SCAN": -104}}, "meV_per_%_of_strain_under_uniaxial_stress": {"[1 0 0]": {"HSE06": -26, "DD-r²SCAN": -27, "r²SCAN": -27}, "[1 1 0]": {"HSE06": -56, "DD-r²SCAN": -61, "r²SCAN": -42}, "[0 1 0]": {"HSE06": -43, "DD-r²SCAN": -46, "r²SCAN": -37}}}}, {"charge": -1, "net_spin_μB": 1, "structure_in_HSE06": {"point_group_within_0.04_Å": "1", "in_words": "One Zn has 4 N at 2.00 to 2.02 Å, and lies on a site of Ga, which in the perfect crystal has 4 neighbours at a mean 1.95 Å. One Cd has 4 N at 2.15 to 2.22 Å, and lies on a site of Ga, which in the perfect crystal has 4 neighbours at a mean 1.95 Å. The largest moments, in μB, are 0.51 on N and 0.10 on N.", "nearest_atoms_Å": ["Cd 1.60 0.00 0.00", "Zn -1.60 0.00 0.00", "N -1.57 1.88 -0.70", "N -0.14 -1.13 -0.79", "N -1.57 -0.04 2.01", "N -3.21 -1.01 -0.70", "N 1.60 -0.05 2.15", "N 1.60 2.01 -0.75", "N 3.34 -1.07 -0.74"]}, "Bader_charges_and_volumes_in_HSE06": "Zn +1.13 e and 10.3 Å³; Cd +1.03 e and 15.2 Å³", "elastic_dipole_eV": {"HSE06": [7.7, 13.9, 16.9, 0.2, -0.2, -0.6], "DD-r²SCAN": [8.2, 14.3, 17.5, 0.1, -0.2, -0.6], "r²SCAN": [6.4, 12.8, 16.1, 0.3, -0.1, -0.5]}, "relaxation_volume_Å3": {"HSE06": 10.4, "DD-r²SCAN": 10.2, "r²SCAN": 9.6}, "relaxation_volume_with_the_Fermi_level_at_the_conduction_band_Å3": {"HSE06": 4.2, "DD-r²SCAN": 4.2, "r²SCAN": 3.9}, "slopes_of_the_formation_energy": {"meV_per_%_of_biaxial_strain": {"(0 0 1)": {"HSE06": -135, "DD-r²SCAN": -140, "r²SCAN": -116}}, "meV_per_%_of_strain_under_uniaxial_stress": {"[1 0 0]": {"HSE06": -5, "DD-r²SCAN": -6, "r²SCAN": 4}, "[1 1 0]": {"HSE06": -60, "DD-r²SCAN": -60, "r²SCAN": -54}, "[0 1 0]": {"HSE06": -73, "DD-r²SCAN": -75, "r²SCAN": -67}}}}, {"charge": -2, "net_spin_μB": 0, "structure_in_HSE06": {"point_group_within_0.1_Å": "m", "in_words": "One Cd has 4 N at 2.15 to 2.19 Å, and lies on a site of Ga, which in the perfect crystal has 4 neighbours at a mean 1.95 Å. One Zn has 4 N at 1.97 to 2.04 Å, and lies on a site of Ga, which in the perfect crystal has 4 neighbours at a mean 1.95 Å.", "nearest_atoms_Å": ["Cd -0.79 0.46 -1.29", "Zn 0.79 -0.46 1.29", "N -0.87 0.50 0.86", "N 0.78 -2.37 0.60", "N 2.44 0.51 0.60", "N 0.79 -0.46 3.33", "N 0.98 -0.56 -2.05", "N -2.59 -0.56 -2.04", "N -0.81 2.52 -2.04"]}, "Bader_charges_and_volumes_in_HSE06": "Cd +1.00 e and 15.2 Å³; Zn +1.12 e and 10.3 Å³", "elastic_dipole_eV": {"HSE06": [12.7, 12.6, 17.0, 0.3, -0.5, -0.1], "DD-r²SCAN": [13.0, 12.9, 17.5, 0.3, -0.6, -0.1], "r²SCAN": [11.6, 11.4, 16.5, 0.3, -0.5, -0.1]}, "relaxation_volume_Å3": {"HSE06": 11.4, "DD-r²SCAN": 11.1, "r²SCAN": 10.7}, "relaxation_volume_with_the_Fermi_level_at_the_conduction_band_Å3": {"HSE06": -1.0, "DD-r²SCAN": -0.9, "r²SCAN": -0.7}, "slopes_of_the_formation_energy": {"meV_per_%_of_biaxial_strain": {"(0 0 1)": {"HSE06": -171, "DD-r²SCAN": -174, "r²SCAN": -152}}, "meV_per_%_of_strain_under_uniaxial_stress": {"[1 0 0], [0 1 0]": {"HSE06": -59, "DD-r²SCAN": -60, "r²SCAN": -52}, "[1 1 0]": {"HSE06": -56, "DD-r²SCAN": -57, "r²SCAN": -49}}}}], "levels": [{"transition": "(0/-1)", "above_the_valence_band_eV": {"HSE06": 0.43, "DD-r²SCAN": 0.65, "r²SCAN": 0.31}, "growth_of_its_distance_from_the_valence_band_meV_per_GPa": {"HSE06": 2, "DD-r²SCAN": 1, "r²SCAN": 3}, "growth_of_its_distance_from_the_conduction_band_meV_per_GPa": {"HSE06": 37, "DD-r²SCAN": 37, "r²SCAN": 33}}, {"transition": "(-1/-2)", "notes": ["These charges' lowest forms are different centres, on unlike sites, along unlike axes or with their parts exchanged. So this level and its shifts hold only if the defect can move from one to the other."], "above_the_valence_band_eV": {"HSE06": 1.29, "DD-r²SCAN": 1.56, "r²SCAN": 0.98}, "growth_of_its_distance_from_the_valence_band_meV_per_GPa": {"HSE06": 6, "DD-r²SCAN": 6, "r²SCAN": 7}, "growth_of_its_distance_from_the_conduction_band_meV_per_GPa": {"HSE06": 32, "DD-r²SCAN": 32, "r²SCAN": 29}}], "agreement_of_the_methods": "Each of the defect's volumes and slopes has 3 methods. Of the 18 that aren't close to zero, they agree on every sign, and their range is a median 12% of the largest size. They agree on the order of the charges' volumes.", "series_in_HSE06": {"hydrostatic_pressure": {"volume_change_%": [-1.5, 0.0, 1.5], "pressure_GPa": [3.09, 0.0, -2.88], "band_gap_eV": [3.341, 3.225, 3.11], "charge_0": {"change_in_formation_energy_meV": [189, 0, -188], "mean_distance_from_Cd_to_its_4_nearest_N_Å": [2.155, 2.167, 2.18], "mean_distance_from_Zn_to_its_4_nearest_N_Å": [1.995, 2.007, 2.02]}, "charge_-1": {"change_in_formation_energy_meV": [194, 0, -192], "mean_distance_from_Zn_to_its_4_nearest_N_Å": [1.998, 2.01, 2.023], "mean_distance_from_Cd_to_its_4_nearest_N_Å": [2.161, 2.173, 2.185]}, "charge_-2": {"change_in_formation_energy_meV": [212, 0, -209], "mean_distance_from_Cd_to_its_4_nearest_N_Å": [2.169, 2.18, 2.191], "mean_distance_from_Zn_to_its_4_nearest_N_Å": [2.008, 2.02, 2.032]}, "(0/-1)_above_the_valence_band_eV": [0.436, 0.431, 0.427], "(-1/-2)_between_different_centres_above_the_valence_band_eV": [1.307, 1.289, 1.272]}, "biaxial_strain_on_(0 0 1)": {"strain_%": [-2.0, -1.0, 0.0, 1.0, 2.0], "stress_GPa": [-9.77, -4.71, 0.0, 4.37, 8.4], "volume_change_per_unit_strain": 1.52, "band_gap_eV": [3.321, 3.282, 3.225, 3.094, 2.944], "rise_of_the_valence_top_beyond_its_mean_slope_meV": [15, 4, 0, 62, 137], "charge_0": {"change_in_formation_energy_meV": [205, 112, 0, -133, -291], "mean_distance_from_Cd_to_its_4_nearest_N_Å": [2.142, 2.154, 2.167, 2.181, 2.195], "mean_distance_from_Zn_to_its_4_nearest_N_Å": [1.985, 1.996, 2.007, 2.019, 2.031]}, "charge_-1": {"change_in_formation_energy_meV": [230, 125, 0, -202, -428], "mean_distance_from_Zn_to_its_4_nearest_N_Å": [1.988, 1.999, 2.01, 2.022, 2.035], "mean_distance_from_Cd_to_its_4_nearest_N_Å": [2.149, 2.161, 2.173, 2.186, 2.2]}, "charge_-2": {"change_in_formation_energy_meV": [299, 160, 0, -297, -623], "mean_distance_from_Cd_to_its_4_nearest_N_Å": [2.156, 2.168, 2.18, 2.192, 2.205], "mean_distance_from_Zn_to_its_4_nearest_N_Å": [1.994, 2.007, 2.02, 2.033, 2.048]}, "(0/-1)_above_the_valence_band_eV": [0.457, 0.444, 0.431, 0.362, 0.295], "(-1/-2)_between_different_centres_above_the_valence_band_eV": [1.357, 1.324, 1.289, 1.194, 1.094]}, "uniaxial_stress_along_[1 0 0]_unless_another_is_named": {"strain_%": [-1.0, 0.0, 1.0], "stress_GPa": [-3.15, 0.0, 3.02], "volume_change_per_unit_strain": 0.52, "band_gap_eV": [3.206, 3.225, 3.166], "rise_of_the_valence_top_beyond_its_mean_slope_meV": [39, 0, 36], "charge_0": {"direction": ["[1 0 0]", null, "[1 1 0]"], "change_in_formation_energy_meV": [22, 0, -61], "mean_distance_from_Cd_to_its_4_nearest_N_Å": [2.164, 2.167, 2.173], "mean_distance_from_Zn_to_its_4_nearest_N_Å": [2.004, 2.007, 2.012]}, "charge_-1": {"direction": ["[1 0 0]", null, "[0 1 0]"], "change_in_formation_energy_meV": [-39, 0, -112], "mean_distance_from_Zn_to_its_4_nearest_N_Å": [2.008, 2.01, 2.015], "mean_distance_from_Cd_to_its_4_nearest_N_Å": [2.168, 2.173, 2.177]}, "charge_-2": {"direction": ["[1 1 0]", null, "[1 0 0]"], "change_in_formation_energy_meV": [-25, 0, -133], "mean_distance_from_Cd_to_its_4_nearest_N_Å": [2.175, 2.18, 2.184], "mean_distance_from_Zn_to_its_4_nearest_N_Å": [2.015, 2.02, 2.024]}, "(0/-1)_above_the_valence_band_eV": [0.37, 0.431, 0.381], "(-1/-2)_between_different_centres_above_the_valence_band_eV": [1.303, 1.289, 1.267]}}, "run_times": ["HSE06 relaxation and search for lower states of the perfect supercell, in the DFT code (300 atoms): 44 s on one H100.", "HSE06 relaxation and search for lower states, in the DFT code, 4 runs (300 atoms): 54 to 66 s each on one H100.", "HSE06 relaxations and searches for lower states under strain of the perfect supercell, in the DFT code, 5 runs (300 atoms): 83 to 145 s each on one H200.", "HSE06 relaxations and searches for lower states under strain, in the DFT code, 4 runs (300 atoms): 328 to 439 s each on one H100.", "DD-r²SCAN relaxation and search for lower states of the perfect supercell, in the DFT code (300 atoms): 58 s on one H200.", "DD-r²SCAN relaxation and search for lower states, in the DFT code, 3 runs (300 atoms): 65 to 95 s each on one H100.", "r²SCAN relaxation and search for lower states of the perfect supercell, in the DFT code (300 atoms): 103 s on 32 vCPUs (AMD EPYC).", "r²SCAN relaxation and search for lower states, in the DFT code, 3 runs (300 atoms): 157 to 361 s each on 32 vCPUs (AMD EPYC 9755)."]}